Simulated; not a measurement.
{"material": "Fd-3m ZrMo₂(111) on R3m ZrCl₂(0001)", "family": "metals on semiconductors and insulators", "design": {"substrate": "ZrCl2", "film": "ZrMo2", "fit": 1}, "method": "One abrupt interface between two stoichiometric slabs in vacuum, at 0 K, with the film strained to the substrate. Indices are on the axes of each space group's standard setting. Each crystal was relaxed beforehand in r²SCAN+rVV10 in VASP. The learned potential PET-MAD ranked its faces and endings, and with D3 chose the arrangement, and but for magnetic metals and some other magnets set the film's thinning and inner displacements and each slab's far face, which DFT holds as they are. r²SCAN+rVV10 in our DFT code (PAW, 480 eV, dipole correction) relaxed up to 6 Å on each side of the interface, and the same atoms of each slab alone, for up to three pairs of endings. The values are those of the pair with the highest work of separation less the cost of its two cuts, which is the potential's less what the bare slabs gain in DFT. Band edges are those of the unstrained bulk crystals in HSE06, plus any spin–orbit shift from r²SCAN in VASP, lined up by the atoms' potentials in each slab's middle, and followed to the interface along any field there.", "check_against_measurements": {"summary": "The barriers were compared with published measurements on 249 pairs, whatever face was measured and with a pair's two barriers related by its measured gap, and were 0.45 eV off for electrons and 0.53 for holes (root mean square), with the largest misses on wide gaps. Their differences between two substrates under one metal beat predicting none, though for electrons only narrowly without the gaps of over 5 eV, but those between two metals on one substrate didn't: they were 0.44 eV off against 0.38, though 70% of those measured at 0.2 eV or more had the right sign. The works were compared with those of 62 pairs, mostly from liquid drops on ceramics or glass and then raised by 28% (the median by which the solid metals' calculated surface energies exceed their liquids' measured surface tensions), and were 0.76 J/m² too high on average, most of all on nitrides, SiC and diamond, and their differences were worse than predicting none (1.04 against 0.54 J/m²). The dipole is unchecked. Where two metals' barriers were calculated to differ by 0.65 eV or more, the measured difference was typically a third of that, so a ranking of metals is the calculation's, and may not hold in real contacts. The 25 electron barriers that were calculated at 0.6 eV or less, with 1.5 eV or more for holes, were 0.5 eV too low on average. About a fifth of the library was added after this comparison: most of its magnets, ordered alloys and semimetals, every crystal of over 24 atoms, and those with Pr, Nd or a noble gas. Eleven electron barriers with those metals, seven of them Cr's, were then 0.77 eV off, or 0.43 without Cr on BN, which was 2.2 eV too low. Three more were stopped unfinished.", "properties": {"electron barrier": {"bar": "missed, with an error in a change of substrate of 0.63 eV, against a bar of 0.40 and 1.31 for predicting no change", "least_change_taken_as_resolved": "0.65 eV"}, "hole barrier": {"bar": "missed, with an error in a change of substrate of 0.80 eV, against a bar of 0.40 and 1.71 for predicting no change", "least_change_taken_as_resolved": "0.8 eV"}}, "failed": {"a barrier's change between two metals on one substrate": "an error of 0.44 eV, against a bar of 0.40 and 0.38 for predicting no change", "work of separation": "an error in a change of 1.04 J/m², against a bar of 0.45 and 0.54 for predicting no change"}}, "known_limit": "Against measurements of liquid metals on crystals with a gap, this method's works of separation did worse than predicting no change. They are those of ideal, clean faces, and can be many times the measured ones, above all on diamond, SiC and nitrides. Our DFT code often warns that a k-mesh, which is shifted off Γ, lacks the crystal's symmetry. For 107 bulk crystals with that warning, the HSE06 gaps were within 0.1 eV of VASP's. Its effect on the slabs is untested.", "warnings": ["Nothing tests how far the two crystals would react in time, or whether this interface could be grown. Other faces, endings or oxygen contents can give very different values."], "substrate": {"formula": "ZrCl2", "space_group": "R3m", "lattice_lengths_A": [3.389, 3.389, 19.423], "face": "(0001)", "cells_in_the_ending": 1, "outer_planes_before_relaxing": "Cl, Zr at 1.7 Å", "on_the_relaxed_bare_face": "each element's outermost atom lies at a depth of 0.0 Å for Cl and 1.7 Å for Zr", "hse06_gap_eV": 1.37, "r2scan_rvv10_gap_without_spin_orbit_coupling_eV": 1.02, "spin_orbit_coupling_included": true, "bare_ionisation_energy_eV": 4.35, "bare_electron_affinity_eV": 2.99}, "film": {"formula": "ZrMo2", "space_group": "Fd-3m", "lattice_lengths_A": [7.587, 7.587, 7.587], "face": "(111)", "cells_in_the_ending": 1, "outer_planes_before_relaxing": "Zr, Mo at 0.5 Å, Zr at 1.1 Å, Mo₃ at 2.7 Å", "on_the_relaxed_bare_face": "each element's outermost atom lies at a depth of 0.0 Å for Zr and 0.4 Å for Mo", "note": "The lattice lengths are the unstrained crystal's, and the bare levels the strained film's.", "bare_work_function_eV": 3.73}, "fit": "3 cells of ZrMo₂(111) on 7 of ZrCl₂(0001), with [1-21] along [41-50], in 69.6 Å² and 138 atoms; the film is strained by −3.5% and −3.5% in the plane and +2.7% along its normal", "values": {"electron_barrier_eV": 0.54, "hole_barrier_eV": 0.83, "work_of_separation_J_per_m2": 0.54, "shortest_distance_across_A": 2.79, "interface_dipole_eV": 0.21}, "standard_errors": {}, "definitions": {"electron_barrier_eV": "The substrate's conduction edge less the Fermi level.", "hole_barrier_eV": "The Fermi level less the substrate's valence edge.", "work_of_separation_J_per_m2": "The energy to part the interface into two relaxed slabs, with the film still strained.", "shortest_distance_across_A": "The shortest distance between an atom of the substrate and one of the film.", "interface_dipole_eV": "How far joining raises the film's levels against the substrate's, from where a common vacuum level puts them."}, "search": ["the learned potential PET-MAD, with D3's dispersion, relaxed 48 placings of 3 pairs of endings, and has a work of separation of 0.63 J/m² for this one", "ZrCl₂ ends, before relaxing and in one cell of its face, in Cl, Zr at 1.7 Å", "ZrMo₂ ends, before relaxing and in one cell of its face, in Zr, Mo at 0.5 Å, Zr at 1.1 Å, Mo₃ at 2.7 Å"], "other_endings": ["in the same DFT with ZrMo₂ ending in Mo₃, Zr at 1.6 Å, Mo at 2.2 Å, Zr at 2.7 Å, which ranks 0.04 J/m² behind: electron barrier 0.80 eV, hole barrier 0.57 eV, dipole +1.10 eV and work of separation 0.44 J/m², with a bare work function of 4.89 eV for ZrMo₂ and Mo–Cl nearest across (its joined cell's furthest atom, of Mo, moved 0.22 Å)", "in the same DFT with ZrMo₂ ending in Zr, Mo₃ at 1.6 Å, which ranks 0.18 J/m² behind: electron barrier 0.39 eV, hole barrier 0.98 eV, dipole −0.53 eV and work of separation 0.52 J/m², with a bare work function of 2.85 eV for ZrMo₂ and Zr–Cl nearest across (its joined cell's furthest atom, of Zr, moved 0.29 Å)"], "bonding": "shortest distance across 2.79 Å (Zr–Cl, the film's atom first); contacts within 1.17 times their covalent radii and 0.7 Å of both atoms' shortest: Zr–Cl 4.3 per nm² at 2.79–2.82 Å", "structure": {"cell_A": [[-1.694, 8.805, 0.0], [-6.778, -5.87, 0.0], [0.0, 0.0, 50.4]], "symbols": "Cl Zr Cl Cl Zr Cl Cl Zr Cl Cl Zr Cl Cl Zr Cl Cl Zr Cl Cl Zr Cl Cl Zr Cl Cl Zr Cl Cl Zr Cl Cl Zr Cl Cl Zr Cl Cl Zr Cl Cl Zr Cl Cl Zr Cl Cl Zr Cl Cl Zr Cl Cl Zr Cl Cl Zr Cl Cl Zr Cl Cl Zr Cl Cl Zr Cl Cl Zr Cl Cl Zr Cl Cl Zr Cl Cl Zr Cl Cl Zr Cl Cl Zr Cl Mo Mo Mo Zr Mo Zr Mo Mo Mo Zr Mo Zr Mo Mo Mo Zr Mo Zr Mo Mo Mo Zr Mo Zr Mo Mo Mo Zr Mo Zr Mo Mo Mo Zr Mo Zr Mo Mo Mo Zr Mo Zr Mo Mo Mo Zr Mo Zr Mo Mo Mo Zr Mo Zr", "substrate_atoms": 84, "positions_from_the_learned_potential_A": [[-3.39, -1.96, 6.66], [-3.39, 0.0, 8.38], [-3.39, -1.96, 10.09], [-3.39, -0.0, 13.12], [-5.08, -0.98, 14.83], [-5.08, -2.93, 16.55], [-5.08, -0.98, 19.59], [-3.39, -1.96, 21.31], [-5.08, -0.98, 23.02], [-3.39, -1.96, 26.03], [-3.38, -0.01, 27.76], [-3.37, -1.95, 29.54], [-5.08, 0.98, 6.66], [-5.08, 2.93, 8.38], [-5.08, 0.98, 10.09], [-5.08, 2.93, 13.12], [-6.78, 1.96, 14.83], [-6.78, 0.0, 16.55], [-6.78, 1.96, 19.59], [-5.08, 0.98, 21.31], [-6.78, 1.96, 23.02], [-5.07, 0.97, 26.04], [-5.09, 2.94, 27.76], [-5.08, 0.96, 29.52], [-1.69, 0.98, 6.66], [-1.7, 2.93, 8.38], [-1.69, 0.98, 10.09], [-1.69, 2.93, 13.12], [-3.39, 1.96, 14.83], [-3.39, 0.0, 16.55], [-3.39, 1.96, 19.59], [-1.69, 0.98, 21.31], [-3.39, 1.96, 23.02], [-1.69, 0.98, 26.04], [-1.68, 2.95, 27.75], [-1.67, 0.98, 29.52], [-3.39, 3.91, 6.66], [-3.39, 5.87, 8.38], [-3.39, 3.91, 10.09], [-3.39, 5.87, 13.12], [-5.08, 4.89, 14.83], [-5.08, 2.93, 16.55], [-5.08, 4.89, 19.59], [-3.39, 3.91, 21.31], [-5.08, 4.89, 23.02], [-3.39, 3.91, 26.04], [-3.39, 5.88, 27.75], [-3.4, 3.92, 29.52], [-6.78, 3.91, 6.66], [-5.08, -2.93, 8.38], [-6.78, 3.91, 10.09], [-5.08, -2.93, 13.12], [-6.78, -3.91, 14.83], [-8.47, 2.93, 16.55], [-6.78, -3.91, 19.59], [-6.78, 3.91, 21.31], [-6.78, -3.91, 23.02], [-6.77, 3.92, 26.03], [-5.08, -2.93, 27.78], [-6.78, 3.89, 29.54], [-6.78, -1.96, 6.66], [-6.78, 0.0, 8.38], [-6.78, -1.96, 10.09], [-6.78, -0.0, 13.12], [-1.69, 4.89, 14.83], [-1.69, 2.93, 16.55], [-1.69, 4.89, 19.59], [-6.78, -1.96, 21.31], [-1.69, 4.89, 23.02], [-6.77, -1.96, 26.03], [-6.78, -0.01, 27.75], [-6.79, -1.95, 29.54], [-1.69, 6.85, 6.66], [-0.0, 0.0, 8.38], [-1.69, 6.85, 10.09], [-1.69, 8.8, 13.12], [-1.69, -0.98, 14.83], [-3.39, 5.87, 16.55], [-1.69, -0.98, 19.59], [-1.69, 6.85, 21.31], [-1.69, -0.98, 23.02], [-1.69, 6.85, 26.02], [-8.45, 2.93, 27.75], [-1.69, 6.85, 29.48], [-7.11, 1.77, 43.73], [-3.02, 7.59, 43.72], [-1.6, 5.27, 43.74], [-3.9, 4.89, 42.14], [-1.64, 6.85, 41.56], [-2.77, -0.97, 41.01], [-2.78, 5.88, 39.33], [-5.31, 5.38, 39.33], [-1.92, 8.33, 39.33], [-2.77, -0.97, 37.66], [-3.91, 4.91, 37.09], [-1.64, 6.86, 36.52], [-5.03, 3.92, 34.85], [-2.49, 4.42, 34.86], [-4.18, 6.37, 34.84], [-1.64, 6.86, 33.2], [-6.21, 3.04, 32.63], [-3.85, 4.81, 32.15], [-2.03, 2.75, 43.73], [-4.72, 2.69, 43.72], [-3.3, 0.38, 43.74], [-5.6, 0.0, 42.14], [-3.34, 1.96, 41.56], [-6.16, 2.94, 41.01], [-4.47, 0.99, 39.33], [-7.01, 0.49, 39.33], [-3.62, 3.43, 39.33], [-6.16, 2.94, 37.66], [-5.6, -0.0, 37.09], [-3.34, 1.97, 36.54], [-6.73, -0.97, 34.83], [-4.18, -0.48, 34.86], [-5.89, 1.47, 34.87], [-3.34, 1.97, 33.29], [-0.97, 3.91, 32.62], [-5.56, 0.1, 32.15], [-3.72, -2.14, 43.73], [-6.41, -2.2, 43.72], [-6.68, 4.29, 43.74], [-0.51, 0.98, 42.14], [-5.03, -2.93, 41.56], [-1.08, 3.92, 41.01], [-6.16, -3.9, 39.33], [-1.92, 1.47, 39.33], [-5.31, -1.46, 39.33], [-1.08, 3.92, 37.66], [-0.5, 0.99, 37.09], [-5.03, -2.93, 36.51], [-1.64, 0.0, 34.86], [-7.57, 3.42, 34.83], [-0.8, 2.45, 34.85], [-5.03, -2.93, 33.22], [-2.85, -1.06, 32.63], [-0.62, 0.98, 32.14]], "relaxed_positions_A": [[-3.39, -1.96, 6.66], [-3.39, 0.0, 8.38], [-3.39, -1.96, 10.09], [-3.39, 0.0, 13.12], [-5.08, -0.98, 14.83], [-5.08, -2.93, 16.55], [-5.08, -0.98, 19.59], [-3.39, -1.96, 21.31], [-5.08, -0.98, 23.02], [-3.4, -1.97, 26.06], [-3.38, -0.02, 27.78], [-3.36, -1.94, 29.56], [-5.08, 0.98, 6.66], [-5.08, 2.93, 8.38], [-5.08, 0.98, 10.09], [-5.08, 2.93, 13.12], [-6.78, 1.96, 14.83], [-6.78, 0.0, 16.55], [-6.78, 1.96, 19.59], [-5.08, 0.98, 21.31], [-6.78, 1.96, 23.02], [-5.08, 0.97, 26.07], [-5.1, 2.94, 27.79], [-5.08, 0.96, 29.53], [-1.69, 0.98, 6.66], [-1.7, 2.93, 8.38], [-1.69, 0.98, 10.09], [-1.69, 2.93, 13.12], [-3.39, 1.96, 14.83], [-3.39, 0.0, 16.55], [-3.39, 1.96, 19.59], [-1.69, 0.98, 21.31], [-3.39, 1.96, 23.02], [-1.69, 0.97, 26.07], [-1.68, 2.94, 27.78], [-1.68, 0.97, 29.53], [-3.39, 3.91, 6.66], [-3.39, 5.87, 8.38], [-3.39, 3.91, 10.09], [-3.39, 5.87, 13.12], [-5.08, 4.89, 14.83], [-5.08, 2.93, 16.55], [-5.08, 4.89, 19.59], [-3.39, 3.91, 21.31], [-5.08, 4.89, 23.02], [-3.39, 3.91, 26.07], [-3.39, 5.88, 27.77], [-3.39, 3.92, 29.53], [-6.78, 3.91, 6.66], [-5.08, -2.93, 8.38], [-6.78, 3.91, 10.09], [-5.08, -2.93, 13.12], [-6.78, -3.91, 14.83], [-8.47, 2.93, 16.55], [-6.78, -3.91, 19.59], [-6.78, 3.91, 21.31], [-6.78, -3.91, 23.02], [-6.77, 3.92, 26.07], [-5.08, -2.94, 27.81], [-6.77, 3.88, 29.58], [-6.78, -1.96, 6.66], [-6.78, 0.0, 8.38], [-6.78, -1.96, 10.09], [-6.78, 0.0, 13.12], [-1.69, 4.89, 14.83], [-1.69, 2.93, 16.55], [-1.69, 4.89, 19.59], [-6.78, -1.96, 21.31], [-1.69, 4.89, 23.02], [-6.76, -1.97, 26.06], [-6.79, -0.02, 27.77], [-6.8, -1.95, 29.57], [-1.69, 6.85, 6.66], [-0.0, 0.0, 8.38], [-1.69, 6.85, 10.09], [-1.69, 8.8, 13.12], [-1.69, -0.98, 14.83], [-3.39, 5.87, 16.55], [-1.69, -0.98, 19.59], [-1.69, 6.85, 21.31], [-1.69, -0.98, 23.02], [-1.69, 6.84, 26.04], [-8.45, 2.92, 27.77], [-1.69, 6.84, 29.48], [-7.12, 1.77, 43.77], [-3.03, 7.59, 43.76], [-1.61, 5.27, 43.78], [-3.91, 4.89, 42.18], [-1.65, 6.85, 41.6], [-2.78, -0.97, 41.05], [-2.78, 5.88, 39.37], [-5.32, 5.38, 39.37], [-1.92, 8.32, 39.37], [-2.78, -0.97, 37.7], [-3.91, 4.9, 37.12], [-1.65, 6.86, 36.54], [-5.02, 3.92, 34.85], [-2.49, 4.41, 34.84], [-4.18, 6.37, 34.84], [-1.64, 6.85, 33.2], [-6.18, 3.0, 32.56], [-3.83, 4.85, 32.13], [-2.03, 2.75, 43.77], [-4.72, 2.69, 43.76], [-3.3, 0.38, 43.78], [-5.6, 0.0, 42.18], [-3.34, 1.96, 41.6], [-6.17, 2.94, 41.05], [-4.47, 0.99, 39.37], [-7.01, 0.49, 39.37], [-3.62, 3.43, 39.37], [-6.17, 2.94, 37.7], [-5.59, 0.01, 37.12], [-3.34, 1.97, 36.54], [-6.73, -0.97, 34.85], [-4.19, -0.48, 34.84], [-5.88, 1.47, 34.85], [-3.33, 1.97, 33.24], [-1.0, 3.89, 32.54], [-5.58, 0.06, 32.13], [-3.73, -2.14, 43.77], [-6.42, -2.2, 43.76], [-6.69, 4.29, 43.78], [-0.52, 0.98, 42.18], [-5.04, -2.94, 41.6], [-1.08, 3.92, 41.05], [-6.17, -3.9, 39.37], [-1.93, 1.47, 39.37], [-5.31, -1.46, 39.37], [-1.08, 3.92, 37.7], [-0.51, 0.99, 37.11], [-5.04, -2.93, 36.54], [-1.63, 0.01, 34.84], [-7.57, 3.42, 34.83], [-0.8, 2.45, 34.85], [-5.03, -2.93, 33.23], [-2.81, -1.02, 32.56], [-0.54, 0.96, 32.12]], "largest_force_eV_per_A": 0.024}, "run_times": ["structure search with the learned potential PET-MAD and D3 (138 atoms): 159 s on 16 vCPUs (Intel Xeon).", "r²SCAN+rVV10 potentials and edges of a bulk crystal in our DFT code (3 atoms): 5 s on 16 vCPUs (AMD EPYC).", "HSE06 band edges of a bulk crystal in our DFT code (3 atoms): 15 s on 16 vCPUs (Intel Xeon).", "r²SCAN+rVV10 relaxation of a slab in our DFT code, 7 runs (54 to 138 atoms): 68 to 1,139 s each on 16 vCPUs (AMD EPYC, Intel Xeon).", "r²SCAN+rVV10 single point of a slab in our DFT code, 7 runs (54 to 138 atoms): 47 to 416 s each on 16 vCPUs (AMD EPYC, Intel Xeon)."]}